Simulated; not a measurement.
{"series": "Adsorption of Ti(OiPr)4 on monoclinic ZrO₂(-111)", "what_changes": "how the surface is ended", "about": "These values are gathered from the members' own records, and the series may have further members that aren't given here. A pair of members is compared in the methods that have both. The methods disagree on it if two put it in opposite orders, each by more than any stated margin, and it's otherwise too close to tell if one is within that margin. Signs are counted likewise. A percentage is null where the mean size is within the margin. Agreement between methods doesn't show that they're right.", "quantities": [{"quantity": "adsorption energy, in eV", "methods_and_checks": ["Plane-wave PAW DFT, with one adsorbate in a periodic slab's cell. A learned potential proposed the poses, r²SCAN+rVV10 relaxed the best, and the other functionals took its lowest structure, which they relaxed again on metals and left as it was elsewhere, so another form may be lower in them. Each value is for the lowest structure found in which the adsorbate stays whole, counted from the clean slab and the free adsorbate, and is negative for binding. A member that reacted in every start, or in effect in its lowest structure, is missing. Reactions weren't searched for and no barrier was calculated, so a member with no remark on a lower product may be only metastable too. Members can also differ in their cell, as each one's coverage shows, and unlike surfaces in their slab's thickness and in how fully they're ended."], "members": [{"member": "bare monoclinic ZrO₂(-111)", "note": "0.6 per nm²; Ti bonded to the surface's O at 1.96 Å; the search also met a lower product of a reaction, at -3.78 eV in r²SCAN+rVV10; its class is unchecked against measurements", "r²SCAN+rVV10": -3.76, "rev-vdW-DF2": -3.15, "RPBE-D3": -2.89, "HSE06-D3": -4.03, "ωB97M-V": -4.0}, {"member": "fluorinated monoclinic ZrO₂(-111), with 18.0 F per nm²", "note": "0.6 per nm²; O bonded to the surface's Zr at 2.12 Å, with 2 Zr–O and 2 Zr–F bonds of the slab opened; counted from a metastable form of the clean slab; its class is unchecked against measurements", "r²SCAN+rVV10": -2.4, "rev-vdW-DF2": -1.91, "RPBE-D3": -1.65, "HSE06-D3": -2.44, "ωB97M-V": -2.51}, {"member": "hydroxylated monoclinic ZrO₂(-111), with 4.5 bridging OH per nm²", "note": "0.6 per nm²; Ti bonded to the surface's O at 2.06 Å, hydrogen-bonded, with 1 Zr–O bond of the slab opened; its class is unchecked against measurements", "r²SCAN+rVV10": -3.2, "rev-vdW-DF2": -2.6, "RPBE-D3": -2.49, "HSE06-D3": -3.46, "ωB97M-V": -3.37}], "agreement": {"margin": 0.05, "all methods": {"on_each_member's_sign": {"agree": 3, "disagree": 0}, "on_each_pair's_order": {"agree": 3, "disagree": 0}}, "rev-vdW-DF2 against r²SCAN+rVV10": {"on_each_member's_sign": {"agree": 3, "disagree": 0}, "on_each_pair's_order": {"agree": 3, "disagree": 0}, "mean_difference": 0.567, "mean_absolute_difference_as_percent_of_the_mean_size": 18.2, "mean_absolute_difference_in_changes_between_members_as_percent_of_their_mean_size": 8.8}, "RPBE-D3 against r²SCAN+rVV10": {"on_each_member's_sign": {"agree": 3, "disagree": 0}, "on_each_pair's_order": {"agree": 3, "disagree": 0}, "mean_difference": 0.777, "mean_absolute_difference_as_percent_of_the_mean_size": 24.9, "mean_absolute_difference_in_changes_between_members_as_percent_of_their_mean_size": 11.8}, "HSE06-D3 against r²SCAN+rVV10": {"on_each_member's_sign": {"agree": 3, "disagree": 0}, "on_each_pair's_order": {"agree": 3, "disagree": 0}, "mean_difference": -0.19, "mean_absolute_difference_as_percent_of_the_mean_size": 6.1, "mean_absolute_difference_in_changes_between_members_as_percent_of_their_mean_size": 16.9}, "ωB97M-V against r²SCAN+rVV10": {"on_each_member's_sign": {"agree": 3, "disagree": 0}, "on_each_pair's_order": {"agree": 3, "disagree": 0}, "mean_difference": -0.173, "mean_absolute_difference_as_percent_of_the_mean_size": 5.6, "mean_absolute_difference_in_changes_between_members_as_percent_of_their_mean_size": 9.6}}}]}